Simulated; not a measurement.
{"film": "amorphous In–Ti oxide (In:Ti = 5:1)", "defect": "one H in an oxygen vacancy", "series": "Single H atoms in oxygen vacancies in amorphous In–Ti oxide (In:Ti = 5:1), from site to site", "method": "Plane-wave PAW DFT in our DFT code, at the one k-point (¼, ¼, ¼) and at the film's own fixed lattice. r²SCAN found the structures, with the middle of a smooth cutoff at 330 eV in the searches and then at 540 eV. HSE06, DD-PBE0 and HISS are single points at those structures, at 510 eV. DD-PBE0 has 1/ε∞ = 0.24 of exact exchange, by the film's calculated ε∞, and HISS is a double range-separated hybrid. An even number of electrons was relaxed without spin, and then tested for a lower magnetic state in r²SCAN, but in the hybrids' single points only at saddles with a narrow gap, and where Ti has about a fifth or more of r²SCAN's highest filled level. \"HSE06, relaxed\" is no single point, but has each structure converged again in HSE06. At each charge DFT relaxed starting structures about the site, and for a full shell that stayed there a learned potential proposed more. The lowest form at the site was taken, which needn't be the lowest in the cell. Where hops were searched, it then settled, step by step, into any lower minimum that it reaches with its electrons kept, either over less than 0.2 eV or, if that minimum is no hop away, by a way no higher than its lowest hop. Values are for the settled form unless they say otherwise. No search was made for single electrons on one or two Ti ions, which r²SCAN may not hold. Only forms with the H on metal were searched, and a hydroxyl beside trapped electrons may lie lower, as one did by 1.1 eV in r²SCAN in a cell of amorphous SnO₂. Further electrons count as the defect's if a metal within 4.2 Å of the H has a good share of them, so their trap may be a new bond beside it. Some starts at −1 moved metals, an O or the H by 1 to 3 Å to make room for one, and how fast such a form arises is unknown. The learned potential followed up only the first round of those starts, and only where that gave a new or lower form. A hop moves an O or H by over 1.5 Å to another site, or changes what an H is bonded to. It keeps any trapped electrons at every minimum and saddle on its way, and in r²SCAN has a barrier back of at least 0.15 eV. Its barrier is r²SCAN's highest saddle over the start, with no zero-point energy or correction for images. Where it has several, those within 0.1 eV of that one were tested too, and some lower ones, as where its prefactor is large. Its rate adds the waiting time over any of them that lengthens the wait by a quarter or more in some method. An untested one may still be the slowest. A rate is along that one way, and counts no time in any minimum but the start. A hop's end may fall further. A single hop may be undone, so these aren't the activation energies of diffusion. Climbing-image nudged elastic bands (NEBs) ran towards the likeliest neighbouring minima. A saddle was sought at each hump, and any that converged was relaxed down both sides, until saddles, or NEBs with no hump, joined the two ends, or a few rounds had run. The lowest hops found are given, with each sort of end in turn. Rates are from harmonic transition-state theory with quantum modes and no thermal expansion, times Skodje and Truhlar's tunnelling factor for a parabolic barrier. A prefactor is one saddle's rate divided by exp(−barrier/kT), so it includes the zero-point energy, which the barrier leaves out. Every method's rate has r²SCAN's prefactor, in which any other mode within 15 cm⁻¹ of zero counts as 15. The modes are the whole cell's, at the lower cutoff. Structures and charges are r²SCAN's. A metal counts as bonded to O and to H within 2.65 and 2.45 Å for In and 2.55 and 2.3 Å for Ti. A bond to O is broken or made if it passes that by 0.15 Å on both sides. Coordinates are in Å from the O, the vacant site, the H or the middle of two H.", "film's_making": "The film is modelled by 6 cubic and periodic cells of 155 atoms, with no surface and no hydrogen of their own. They're fully oxidised (In at +3, Ti at +4), so no cation dopes them, and they have no carriers. A learned potential cooled each from a melt, at 30 K/ps from 1,900 to 700 K, at no pressure. Its cations began mixed at random, and cells so small can't show whether they would separate. 1 more of this film's cells was dropped for beginning to crystallise. r²SCAN relaxed the cells to zero pressure, though a cube keeps a shear stress, mostly of 1 to 2 GPa, and aged them: it put a vacancy (neutral, and +2) or a proton at each O, or a hydride beside each metal atom, relaxed, undid that and relaxed again, and kept forms that were over 0.04 eV lower with no O–O or metal–metal bond. A wider search can still find lower ones. A sputtered or ALD film isn't made so, and its structure may differ.", "known_errors": "A random sample of defects was repeated, across some tens of amorphous oxides of In or Sn with various other cations. At the same structures, 55 r²SCAN barriers differed in VASP by 0.04 eV (root mean square; 5% of their mean). Against the RPA at the same structures, 227 barriers differed by 14% of their mean in r²SCAN, 8% in HSE06, 7% in DD-PBE0 and 18% in HISS (root mean squares). On average r²SCAN's were 7% lower, and HISS's 7% higher. The following tests are of the same methods in amorphous In–Ga–Zn oxides, and not in this film. At 34 sites r²SCAN's search was repeated with twice the effort and another seed. Of their 50 lowest barriers, 37 stayed within 0.05 eV. The rest moved by a median of 24%, and three several-fold, mostly as the defect began in another form. At the full cutoff and with opposite finite differences, 12 hops' r²SCAN prefactors moved by 0.08 of a decade (root mean square; 20%), but the harmonic approximation itself wasn't tested. Converged again in cells eight times as large, in r²SCAN at the lower cutoff, 61 barriers moved by 0.10 eV (root mean square; 12% of their mean), and most where the defect rearranges the film widely. Nine more had saddles whose filled level lay over r²SCAN's conduction edge or within 0.3 eV of it, and at least four of those ionised. Even with their electrons kept at the defect, the nine fell by 25% on average (17% in HSE06 at those structures), and two by over 75%.", "lab_check": "Nothing that this method gives for defects in this film has been checked against measurements. Against six measured amorphous oxides with Sn or Mg, HSE06's gaps were on average 31% too narrow, and HISS's and DD-PBE0's 12 and 15% off (root mean squares). What follows is of the same method in oxides of In, Ga and Zn alone. We found no measured barrier or rate that is known to be this defect's, so these values are unchecked. Models of films' anneals and transistors' drift that were built on like calculations have missed their tests against measurements.", "cell": {"atoms": "In50 Ti10 O95", "side_Å": 12.6, "film's_density_g/cm³": 6.37}, "site": "cell 4, site 81 (In3Ti), an O that was chosen at random, apart from its cell's others", "charges": [{"charge": "+1", "start": {"vacant_O_site_in_the_perfect_film": {"its_metals_(and_how_many_O_each_has)": "Ti at 1.95 Å (6 O), In at 2.22 Å (6 O), In at 2.37 Å (7 O), In at 2.44 Å (5 O)", "Bader_charge_e": -1.31, "electron's_potential_energy_over_the_mean_at_O_eV": -0.02}, "hydrogen_is": "H on metal", "hydrogen": [{"nearest_O_Å": 2.562, "its_metals": "In at 1.94 Å (5 O), Ti at 2.02 Å (5 O)", "Bader_charge_e": -0.54}]}, "search": "36 relaxations at neighbouring places, 8 NEBs and 12 saddles", "ionising": "It can give electrons to the conduction band, as it becomes a hydroxyl. In r²SCAN the lowest such way found has its top 1.25 eV over the start. That is only an upper bound, and has no rate, since the band lies well over its true edge at this k-point. That way is lower than any hop that was found at this charge, so in r²SCAN it would probably ionise first.", "hops": [{"hop": "from H on metal to a hydroxyl", "saddles_on_the_way": 1, "H_moves_Å": [3.22], "film's_change": {"furthest_move": "In by 0.54 Å", "move_over_0.5_Å": "1 In", "bonds_broken": "1 Ti–O"}, "saddle": {"its_unstable_mode_moves_most": "H", "hydrogen": [{"nearest_O_Å": 1.412, "next_O_Å": 2.41, "between_those_O_Å": 2.73, "nearest_O's_metals": "In at 2.11 Å (6 O), In at 2.12 Å (6 O), Ti at 2.29 Å (5 O)", "its_metals": "In at 1.74 Å (4 O), Ti at 2.01 Å (5 O)", "Bader_charge_e": -0.12}], "atoms_within_3.5_Å_of_the_moving_H_xyz": "H 0.00 0.00 0.00; O 1.27 0.47 0.39; In -1.46 0.96 0.01; Ti 0.84 -1.78 0.42; O 1.13 -1.43 -1.57; O -0.11 -1.66 2.05; O -1.55 0.77 -2.32; In 2.66 0.23 -1.20; O -2.05 0.73 2.09; In -0.60 -1.00 -2.91; O -0.89 2.95 -0.70; O 2.38 -1.84 1.20; In 2.27 1.89 1.58; O 1.60 1.45 -2.58; In -2.23 -1.48 2.18", "imaginary_wavenumber_cm⁻¹": 1224}, "end": {"hydrogen_is": "a hydroxyl", "hydrogen": [{"nearest_O_Å": 0.99, "next_O_Å": 1.78, "between_those_O_Å": 2.73, "nearest_O's_metals": "In at 2.16 Å (6 O), In at 2.25 Å (6 O), In at 2.50 Å (5 O)", "Bader_charge_e": 0.59}], "trapped_electrons": {"of_the_highest_filled_level": "In with 5 O has 27% (and gains 0.89 e), Ti with 4 O has 12% (and gains 0.15 e)", "closest_of_those_metals": "In–Ti at 3.08 Å, against 3.31 in the perfect film"}}, "end_over_the_start_eV": {"r²SCAN": 0.7, "HSE06": 0.56, "DD-PBE0": 0.57, "HISS": 0.72, "HSE06, relaxed": 0.57}, "barrier_eV": {"r²SCAN": 2.02, "HSE06": 2.01, "DD-PBE0": 2.02, "HISS": 2.23, "HSE06, relaxed": 1.99}, "barrier's_range_across_methods": {"eV": 0.24, "percent_of_their_mean": 12}, "zero-point_change_eV": -0.04, "rates": {"100 °C": {"prefactor_THz": 170.0, "log10_of_the_rate_per_second": {"r²SCAN": -13.0, "HSE06": -12.9, "DD-PBE0": -13.1, "HISS": -15.8, "HSE06, relaxed": -12.6}, "range_in_decades": 3.2, "H's_rate_over_D's": 2.8}, "250 °C": {"prefactor_THz": 85.0, "log10_of_the_rate_per_second": {"r²SCAN": -5.5, "HSE06": -5.4, "DD-PBE0": -5.6, "HISS": -7.5, "HSE06, relaxed": -5.2}, "range_in_decades": 2.3, "H's_rate_over_D's": 1.8}, "400 °C": {"prefactor_THz": 69.0, "log10_of_the_rate_per_second": {"r²SCAN": -1.3, "HSE06": -1.2, "DD-PBE0": -1.3, "HISS": -2.8, "HSE06, relaxed": -1.1}, "range_in_decades": 1.8, "H's_rate_over_D's": 1.6}}}, {"hop": "H moves among the metals", "saddles_on_the_way": 1, "H_moves_Å": [4.15], "film's_change": {"furthest_move": "In by 0.82 Å", "move_over_0.5_Å": "1 In and 3 O", "bonds_broken": "1 In–O", "bonds_made": "1 In–O"}, "saddle": {"its_unstable_mode_moves_most": "H", "hydrogen": [{"nearest_O_Å": 2.33, "its_metals": "In at 1.83 Å (4 O), In at 2.33 Å (5 O)", "Bader_charge_e": -0.43}], "atoms_within_3.5_Å_of_the_moving_H_xyz": "H 0.00 0.00 0.00; In -1.07 0.38 1.44; In -0.65 1.30 -1.82; O 0.52 -1.03 2.02; O 1.34 0.36 -1.92; O -1.39 2.05 -0.02; In 2.25 -0.94 -0.56; O -1.97 -0.37 -1.67; O 0.70 -2.49 -0.64; O 2.30 1.99 0.67; In 1.98 0.58 2.34; In -1.04 -2.15 -2.11; O 0.24 1.94 2.53; Ti 0.45 -2.98 1.31; O 1.02 2.80 -1.64; Ti 2.59 1.91 -1.13", "imaginary_wavenumber_cm⁻¹": 115}, "end": {"hydrogen_is": "H on metal", "hydrogen": [{"nearest_O_Å": 2.128, "its_metals": "Ti at 1.86 Å (5 O), In at 1.89 Å (6 O), In at 1.98 Å (6 O)", "Bader_charge_e": -0.49}]}, "end_over_the_start_eV": {"r²SCAN": 1.58, "HSE06": 1.61, "DD-PBE0": 1.61, "HISS": 1.77, "HSE06, relaxed": 1.6}, "barrier_eV": {"r²SCAN": 2.34, "HSE06": 2.37, "DD-PBE0": 2.37, "HISS": 2.57, "HSE06, relaxed": 2.36}, "barrier's_range_across_methods": {"eV": 0.23, "percent_of_their_mean": 9}, "zero-point_change_eV": -0.04, "rates": {"100 °C": {"prefactor_THz": 32.0, "log10_of_the_rate_per_second": {"r²SCAN": -18.1, "HSE06": -18.6, "DD-PBE0": -18.5, "HISS": -21.1, "HSE06, relaxed": -18.3}, "range_in_decades": 3.0, "H's_rate_over_D's": 1.1}, "250 °C": {"prefactor_THz": 31.0, "log10_of_the_rate_per_second": {"r²SCAN": -9.1, "HSE06": -9.4, "DD-PBE0": -9.4, "HISS": -11.2, "HSE06, relaxed": -9.2}, "range_in_decades": 2.2, "H's_rate_over_D's": 1.1}, "400 °C": {"prefactor_THz": 30.0, "log10_of_the_rate_per_second": {"r²SCAN": -4.0, "HSE06": -4.3, "DD-PBE0": -4.3, "HISS": -5.7, "HSE06, relaxed": -4.2}, "range_in_decades": 1.7, "H's_rate_over_D's": 1.1}}}, {"hop": "H moves among the metals", "saddles_on_the_way": 1, "H_moves_Å": [2.76], "film's_change": {"furthest_move": "O by 2.73 Å", "move_over_0.5_Å": "1 O", "bonds_broken": "5 In–O", "bonds_made": "3 In–O"}, "saddle": {"its_unstable_mode_moves_most": "H", "hydrogen": [{"nearest_O_Å": 2.059, "its_metals": "In at 1.68 Å (5 O)", "Bader_charge_e": -0.2}], "atoms_within_3.5_Å_of_the_moving_H_xyz": "H 0.00 0.00 0.00; In -0.78 0.73 -1.30; O 1.65 -0.10 -1.23; O -1.88 0.28 0.87; O 0.27 -2.10 0.60; Ti 1.32 -2.11 -0.97; In -1.87 -1.89 0.85; In 2.64 1.33 0.10; In 1.79 -1.59 2.05; In -1.33 0.66 2.78; O 0.69 0.00 3.15; O 1.25 2.94 0.49; O -2.94 1.09 -1.39; O -0.46 2.62 -2.17", "imaginary_wavenumber_cm⁻¹": 493}, "end": {"hydrogen_is": "H on metal", "hydrogen": [{"nearest_O_Å": 2.737, "its_metals": "In at 1.99 Å (5 O), In at 2.26 Å (5 O), In at 2.26 Å (5 O)", "Bader_charge_e": -0.51}]}, "end_over_the_start_eV": {"r²SCAN": -0.01, "HSE06": -0.07, "DD-PBE0": -0.07, "HISS": -0.14, "HSE06, relaxed": -0.06}, "barrier_eV": {"r²SCAN": 2.48, "HSE06": 2.4, "DD-PBE0": 2.4, "HISS": 2.54, "HSE06, relaxed": 2.37}, "barrier's_range_across_methods": {"eV": 0.17, "percent_of_their_mean": 7}, "zero-point_change_eV": 0.01, "rates": {"100 °C": {"prefactor_THz": 19.0, "log10_of_the_rate_per_second": {"r²SCAN": -20.3, "HSE06": -19.1, "DD-PBE0": -19.2, "HISS": -21.0, "HSE06, relaxed": -18.8}, "range_in_decades": 2.2, "H's_rate_over_D's": 1.3}, "250 °C": {"prefactor_THz": 22.0, "log10_of_the_rate_per_second": {"r²SCAN": -10.6, "HSE06": -9.7, "DD-PBE0": -9.8, "HISS": -11.1, "HSE06, relaxed": -9.5}, "range_in_decades": 1.6, "H's_rate_over_D's": 1.3}, "400 °C": {"prefactor_THz": 24.0, "log10_of_the_rate_per_second": {"r²SCAN": -5.2, "HSE06": -4.6, "DD-PBE0": -4.6, "HISS": -5.6, "HSE06, relaxed": -4.4}, "range_in_decades": 1.2, "H's_rate_over_D's": 1.3}}}]}], "note_on_the_runs": "A run of rough relaxations has up to four, with the time of all and the steps of the longest.", "run_times": ["rough r²SCAN relaxations of a search, in our DFT code, 9 runs (155 atoms): 569 to 2,689 s each on 4 vCPUs (AMD EPYC, AMD EPYC 9755, Intel Xeon).", "rough r²SCAN bands, with their saddles and descents, in our DFT code, 8 runs (155 atoms): 799 to 2,862 s each on 4 vCPUs (AMD EPYC, AMD EPYC 9755).", "r²SCAN saddle search and single point, in our DFT code, 4 runs (155 atoms): 335 to 565 s each on 8 vCPUs (AMD EPYC 9755, Intel Xeon).", "single points in HSE06, DD-PBE0, HISS, with the search for lower states, in our DFT code, 6 runs (155 atoms): 40 to 73 s each on one H100.", "HSE06 saddle search and single point, in our DFT code, 3 runs (155 atoms): 36 to 50 s each on one H100.", "r²SCAN relaxation and single point, in our DFT code, 3 runs (155 atoms): 205 to 1,019 s each on 8 vCPUs (AMD EPYC, Intel Xeon).", "HSE06 relaxation and single point, in our DFT code, 3 runs (155 atoms): 23 to 34 s each on one H100.", "the whole cell's rough r²SCAN force constants, by finite differences, in our DFT code, 4 runs (155 atoms): 145 to 221 s each on one H100."]}